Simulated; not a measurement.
{"formula": "Sn2B2O5", "space_group": "P1", "property": "band gap", "method": {"name": "HSE06, without phonons or spin–orbit coupling, but for the values that name the coupling", "program": "dft", "known_error": "In our tests on 31 oxides and halides of Zn, Cd, Ga, In, Ge, Sn or Sb, HSE06's gap was nearly always narrower than the measured one, by 0.55 eV on average."}, "notes": ["The change that spin–orbit coupling makes to the gap is from HSE06 made self-consistent with it.", "Coordinates of k are in the reciprocal axes of the conventional cell."], "values": {"band_gap_eV": 3.18, "gap_type": "direct", "valence_top_at": "zone-boundary point k = (0, 0.5, 0)", "conduction_bottom_at": "zone-boundary point k = (0, 0.5, 0)", "least_direct_gap_eV": 3.18, "band_gap_with_spin_orbit_eV": 3.17, "gap_type_with_spin_orbit": "indirect, but nearly direct", "least_direct_gap_with_spin_orbit_eV": 3.18}, "structure": {"cell": {"a": 6.851, "b": 7.158, "c": 7.808, "alpha": 76.76, "beta": 77.17, "gamma": 72.99}, "sites": [["Sn", "1a", 0, 0, 0], ["Sn", "1a", 0.003, 0.0504, 0.5154], ["Sn", "1a", 0.1807, 0.5266, 0.3263], ["Sn", "1a", 0.5665, 0.9472, 0.8605], ["Sn", "1a", 0.6698, 0.468, 0.648], ["Sn", "1a", 0.7456, 0.4684, 0.179], ["B", "1a", 0.0379, 0.6313, 0.7962], ["B", "1a", 0.1864, 0.2974, 0.6969], ["B", "1a", 0.1968, 0.3375, 1.0013], ["B", "1a", 0.4974, 0.8446, 0.3984], ["B", "1a", 0.5226, 0.1455, 0.1619], ["B", "1a", 0.533, 0.1466, 0.4837], ["O", "1a", 0.0143, 0.259, 0.0804], ["O", "1a", 0.0453, 0.1679, 0.7296], ["O", "1a", 0.0676, 0.5101, 0.6732], ["O", "1a", 0.1181, 0.5547, 0.9507], ["O", "1a", 0.3061, 0.2517, 0.8409], ["O", "1a", 0.3227, 0.2792, 0.521], ["O", "1a", 0.3335, 0.3052, 0.1322], ["O", "1a", 0.4745, 0.9525, 0.2322], ["O", "1a", 0.5006, 0.6479, 0.4407], ["O", "1a", 0.5268, 0.9387, 0.5238], ["O", "1a", 0.6173, 0.2021, 0.2935], ["O", "1a", 0.6654, 0.1646, 0.6024], ["O", "1a", 0.6719, 0.1241, 0.9962], ["O", "1a", 0.903, 0.4072, 0.4052], ["O", "1a", 0.9259, 0.8256, 0.7657]], "relaxed_in": "r²SCAN", "starting_structure": "a guess, made by putting other elements into another crystal's structure, and relaxing or resizing it with learned potentials"}, "ground_state": {"method": "r²SCAN", "program": "dft", "energy_above_hull_meV_per_atom": 31, "band_gap_eV": 2.62, "band_gap_with_spin_orbit_eV": 2.6, "magnetic_order": "none"}, "notes_on_the_results": {"notes": ["The valence bands are as high at a point near k = (0.17, −0.19, 0.43), to within 0.01 eV."]}, "run_times": {"this_property": ["HSE06 single point with band energies, 2 runs (27 atoms): 25 s (12 k-points, bands at 1 k-point) and 96 s (36 k-points, bands at 9 k-points) on 16 vCPUs (AMD EPYC).", "HSE06+SOC single point with band energies (27 atoms, 12 k-points, bands at 1 k-point): 3.0 min on 32 vCPUs (AMD EPYC).", "Together these used 2.1 vCPU-hours."]}}